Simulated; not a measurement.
{"formula": "CrRh3Ga2", "space_group": "P-3m1", "property": "Bader charges", "method": {"name": "r²SCAN, with Bader's analysis of the density", "program": "our DFT code", "known_error": "In our tests on over 100 crystals, our DFT code's and VASP's mean charges of an element differed by 0.01 e in the median, and by about 0.3 e at most, in perchlorates, where our DFT code's match a calculation with all the electrons."}, "notes": ["Sites are numbered by element in the order of the structure's list, and are given only where an element's atoms differ by 0.05 e or more.", "A Bader charge is not an oxidation state: in a salt it's usually smaller, and in an alloy it also counts how the atoms share the space.", "Our own script averages the atoms' charges, and gives any maximum of the density on a bond between two like atoms of a non-metal or metalloid to those atoms.", "Electrons between the atoms, as in an electride, count as an atom's unless the density has a maximum there.", "The remaining notes are on the crystal's structure and ground state.", "A non-collinear magnetic order, of which none was calculated, may be lower.", "r²SCAN can give a metal moments that are too large, or that the real one lacks, and can choose the wrong order."], "structure": {"cell": {"a": 4.256, "c": 5.213}, "sites": [["Cr", "1a", 0, 0, 0], ["Rh", "1b", 0, 0, 0.5], ["Rh", "2d", "1/3", "2/3", 0.1774], ["Ga", "2d", "1/3", "2/3", 0.6817]], "relaxed_in": "r²SCAN", "starting_structure": "a guess, made by putting other elements into another crystal's structure, and relaxing or resizing it with learned potentials"}, "values": {"mean_charges_e": {"Cr": 0.97, "Rh": -0.71, "Ga": 0.58}, "charges_of_unlike_sites_e": {"Rh1": -0.65, "Rh2": -0.74}, "mean_basin_volumes_Å3": {"Cr": 9.8, "Rh": 16.6, "Ga": 11.1}}, "ground_state": {"method": "r²SCAN", "program": "our DFT code", "energy_above_hull_meV_per_atom": 0, "magnetic_order": "antiferromagnetic"}, "run_times": {"this_property": ["Our DFT code, r²SCAN single point with Bader charges (24 atoms, 288 k-points, spin-polarised): 92 s on 16 vCPUs (AMD EPYC)."]}}